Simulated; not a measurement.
{"material": "amorphous Ge₂₁Si₉S₇₀", "family": "chalcogenide glasses", "design": {"Ge": 21, "As": 0, "Sb": 0, "Si": 9, "Ga": 0, "chalcogens": {"S": 100}}, "nominal_atomic_percent": {"Ge": 21, "Si": 9, "S": 70.0}, "method": "One small cell of this glass, which a learned potential quenched from the melt. r²SCAN-D3 in the DFT code relaxed the atoms without spin, in a cell whose volume the potential had set, and HSE06 was run on the result. A gap lies between a cell's highest filled and lowest empty levels at Γ. The gap without tail states leaves about four orbitals per hundred atoms out of each band. The formation energy is from the elements' crystals, with no correction. The quench is many orders of magnitude faster than any real melt's, and the glass has no hydrogen or pores, so a deposited film may be denser or lighter. This composition may crystallise or unmix when it is really melted. In tests r²SCAN-D3 lowered the potential's resting cells by 20 to 75 meV/atom, so the potential's structures are approximate.", "check_against_measurements": "None of these values has been checked against measurements.", "atoms_in_the_cell": {"Ge": 17, "S": 56, "Si": 7}, "shows_crystalline_order": false, "formation_energy_ev_per_atom": -0.356, "r2scan_gap_ev": 2.149, "r2scan_gap_without_tail_states_ev": 2.623, "hse06_gap_ev": 2.853, "hse06_gap_without_tail_states_ev": 3.383, "relaxation": {"converged": true, "steps": 12, "energy_change_ev": -1.178, "largest_force_left_ev_per_angstrom": 0.032}, "structure_from_the_learned_potential": {"cubic_cell_side_angstrom": 13.661, "positions_angstrom": {"Ge": [[5.502, 11.065, 7.04], [2.633, 11.666, 5.28], [10.27, 11.571, 9.3], [3.751, 0.288, 11.487], [0.959, 1.878, 12.442], [3.242, 3.773, 3.559], [6.084, 11.568, 12.799], [9.554, 3.769, 8.225], [2.241, 9.742, 8.17], [9.614, 4.126, 11.616], [8.106, 12.346, 5.264], [0.549, 7.565, 13.093], [8.287, 9.412, 7.626], [4.842, 4.968, 1.363], [7.31, 6.348, 13.343], [2.976, 3.738, 6.904], [3.413, 2.839, 10.276]], "S": [[4.097, 5.916, 13.117], [7.06, 8.509, 0.331], [5.166, 11.978, 1.169], [1.096, 5.901, 0.786], [2.011, 9.2, 12.764], [9.479, 0.481, 5.561], [6.56, 10.259, 8.791], [10.475, 5.828, 8.346], [7.524, 7.378, 7.031], [12.917, 1.016, 11.258], [11.781, 4.283, 11.078], [7.068, 5.04, 1.468], [11.011, 11.864, 11.406], [8.044, 12.652, 12.523], [1.866, 5.553, 6.16], [4.187, 10.483, 4.106], [0.63, 10.281, 9.61], [13.438, 7.184, 3.845], [9.955, 9.357, 9.098], [4.044, 2.9, 1.668], [3.347, 8.384, 9.53], [5.288, 9.444, 5.52], [0.327, 6.998, 10.967], [2.311, 0.28, 13.207], [5.733, 5.733, 11.869], [13.252, 2.708, 0.347], [1.01, 3.421, 3.516], [8.172, 3.601, 9.986], [4.68, 11.985, 11.101], [11.046, 2.089, 8.212], [9.884, 2.326, 12.944], [12.134, 4.373, 5.705], [4.133, 4.274, 8.735], [1.485, 8.745, 6.329], [3.337, 11.693, 7.599], [8.552, 4.152, 6.27], [10.159, 7.131, 4.962], [1.122, 2.49, 6.986], [6.199, 12.991, 6.196], [6.233, 9.362, 12.304], [0.73, 10.438, 5.403], [6.515, 13.109, 2.223], [2.673, 0.856, 9.587], [8.639, 13.049, 8.849], [1.816, 3.74, 11.532], [11.479, 5.146, 2.292], [9.101, 10.438, 5.821], [11.699, 12.43, 7.819], [5.06, 2.09, 11.608], [9.356, 6.163, 12.512], [2.305, 13.589, 4.559], [4.361, 2.981, 5.337], [7.888, 11.823, 3.06], [3.888, 5.88, 3.173], [12.355, 8.123, 0.516], [9.415, 11.104, 12.427]], "Si": [[11.78, 5.907, 4.27], [10.144, 0.23, 7.579], [1.587, 8.712, 10.722], [13.011, 6.571, 1.84], [0.561, 3.974, 5.533], [9.241, 6.145, 6.645], [11.909, 2.565, 12.341]]}}, "structure_relaxed_by_dft": {"cubic_cell_side_angstrom": 13.661, "positions_angstrom": {"Ge": [[5.188, 10.878, 6.599], [2.125, 11.632, 4.863], [10.118, 11.575, 9.341], [3.985, 0.188, 11.57], [1.058, 1.719, 12.353], [3.48, 3.746, 3.619], [6.267, 11.427, 13.112], [9.559, 3.798, 8.304], [2.034, 9.953, 8.152], [9.747, 4.141, 11.63], [7.953, 12.423, 5.167], [0.42, 7.831, 13.113], [8.122, 9.429, 7.453], [5.024, 4.854, 1.382], [7.456, 6.329, 13.333], [3.163, 3.762, 6.979], [3.608, 2.696, 10.295]], "S": [[4.296, 6.012, 13.25], [7.087, 8.35, 0.604], [5.312, 12.108, 1.379], [1.004, 6.058, 0.656], [1.977, 9.406, 12.809], [9.168, 0.568, 5.757], [6.269, 10.225, 8.402], [10.606, 5.779, 8.308], [7.561, 7.312, 7.051], [13.013, 0.961, 11.108], [11.88, 4.26, 11.036], [7.25, 4.847, 1.315], [10.957, 11.542, 11.423], [8.404, 12.086, 13.341], [2.144, 5.605, 6.191], [3.581, 10.167, 3.897], [0.733, 10.811, 9.736], [13.527, 7.218, 3.873], [9.661, 9.415, 9.036], [4.296, 2.776, 1.786], [3.099, 8.523, 9.467], [4.647, 9.146, 5.33], [0.021, 7.508, 10.956], [2.404, 0.136, 13.154], [5.832, 5.814, 11.886], [13.385, 2.605, 0.245], [1.271, 3.448, 3.576], [8.199, 3.719, 10.067], [5.078, 11.96, 11.263], [10.953, 2.052, 8.277], [9.999, 2.322, 12.915], [12.361, 4.325, 5.666], [4.409, 4.111, 8.787], [0.979, 8.96, 6.474], [3.158, 11.718, 7.231], [8.436, 4.159, 6.412], [10.207, 6.989, 4.952], [1.282, 2.564, 7.06], [5.832, 12.796, 5.691], [5.959, 9.248, 12.76], [0.233, 10.679, 5.626], [6.688, 13.462, 2.108], [3.007, 0.659, 9.601], [8.469, 13.059, 9.027], [1.937, 3.577, 11.443], [11.536, 5.23, 2.267], [8.778, 10.382, 5.546], [11.514, 12.481, 7.866], [5.229, 2.047, 11.707], [9.503, 6.179, 12.517], [1.99, 13.47, 3.979], [4.551, 2.979, 5.427], [8.264, 12.439, 2.921], [4.1, 5.846, 3.145], [12.344, 8.388, 0.718], [9.502, 10.554, 12.456]], "Si": [[11.923, 5.877, 4.271], [9.928, 0.254, 7.713], [1.469, 9.076, 10.77], [13.021, 6.705, 1.855], [0.804, 4.042, 5.565], [9.292, 6.109, 6.659], [12.028, 2.483, 12.257]]}}, "run_times": ["a learned potential's quench at 0.5 K/ps in LAMMPS, 4 melts to a run, 4 runs (400 atoms): 5,464 to 5,996 s each on 4 vCPUs (AMD EPYC).", "a learned potential's quench of 6 small cells in LAMMPS (80 atoms): 518 s on 4 vCPUs (AMD EPYC).", "r²SCAN-D3 relaxation, 6 runs (80 to 82 atoms): 58 to 284 s each on 16 vCPUs (AMD EPYC, Intel Xeon).", "r²SCAN-D3 single point, 6 runs (80 to 82 atoms): 7 to 21 s each on 16 vCPUs (AMD EPYC, Intel Xeon).", "HSE06 single point, 6 runs (80 to 82 atoms): 23 to 30 s each on 16 vCPUs (AMD EPYC, Intel Xeon)."]}